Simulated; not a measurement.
{"property": "nucleation of a metal on a surface: a small cluster, flat against heaped", "metal": "Ir", "atoms": 4, "substrate": "a free monolayer of MoS₂, with one top S in 16 missing", "series": ["Ir clusters on a free monolayer of MoS₂, with one top S in 16 missing, by the number of atoms", "Clusters of 4 atoms on a free monolayer of MoS₂, with one top S in 16 missing, by the metal", "Clusters of 4 Ir atoms, by the substrate"], "slab": "The sheet has the bulk crystal's lattice, and one atom is held so that it can't drift. Its cell has 47 atoms.", "method": "Plane-wave PAW DFT, with a dipole correction, a 2×2 k-mesh and 0.03 eV of Gaussian smearing, from which the energies are extrapolated to none. r²SCAN+rVV10 (cutoff 570 eV) chose the structures. PBEsol (420 eV) and rev-vdW-DF2 (420 eV) relaxed those again wherever they give a value, with no wider search. All are on r²SCAN+rVV10's lattice. HSE06+D3(BJ) (420 eV) gives single points on r²SCAN+rVV10's structures. In the DFT code each final energy had a search for lower electronic states with collinear spins, which doesn't try every magnetic order. There is no spin–orbit, zero-point or thermal term, and no vibrations were calculated. The free atom is in each method's lowest state, which needn't be the real atom's.", "search": "The learned potentials PET-MAD-S v1.6.0 and PET-OMat-S v1.0.0 (with D3) and a third one relaxed 450 random, grown and altered starts, and any that split or came within 4.3 Å of its periodic image was dropped. r²SCAN+rVV10 at 450 eV on a 1×1 k-mesh shifted off Γ began to relax 24 of their low structures, and went on with 7, of which 2 had the full settings. A potential also chose some of the relaxations' steps, but every structure here ends on DFT's own forces (at most 0.06 eV/Å, or 0.08 in the other relaxed methods).", "definitions": "A cluster is heaped if an atom sits on top of others, or stands over 1.2 Å above one and clearly further from the slab, so an upright one counts. Any other is called flat, and can be tilted, puckered or even three-dimensional. Either may be a saddle. One under which a bond of the slab has parted counts apart, as reacted. Reactions, alloying and defects weren't searched for. But for their difference, the energies are of the lower of flat and heaped, and a positive binding is a gain.", "known_errors": "This method missed our own marks against measurements. In r²SCAN+rVV10, dimers' binding on metals had a median error of 47% (0.09 eV; always guessing the measured median gives 34%), too strong in 6 of 14, with the right sign in 10 of 11 changes over 0.1 eV. Lone atoms' binding, nearly all on metals, had a median error of 26% (0.53 eV; always guessing the measured median gives 15%), too strong in 21 of 26, with the right sign in 48 of 62 changes over 0.1 eV. Whether the flat cluster of six is the lower gave the observed wetting in 50 of 59 pairs, and wrongly said 'wets' in 9 and 'does not wet' in 0, while guessing that metals alone are wetted gets 50. No nitride, silica or passivated face was among these. A search of twice the effort from another seed, on 25 random pairs of this sort, ended over 0.1 eV lower for 8 of 129 structures and as much higher for 1 (by at most 1.2 eV, or 11% of that one's binding against free atoms). It found 6 forms that the first hadn't, and missed 3. With a denser mesh (and a metal one layer thicker) or a wider sheet, the binding per atom of 12 clusters of four against free atoms moved by at most 0.09 eV (2%). Heaped less flat moved by at most 0.11 eV (10% of its mean size), but for one case whose new search missed the lowest heap, by 2.0 eV.", "doubts": ["The lone adatom sits in the cell's one vacancy, so a binding against lone adatoms or smaller clusters sets one cluster on one vacancy against parts that each have their own. It's far weaker than the binding of an atom that arrives over the perfect sheet, and a negative value doesn't mean that the atoms repel.", "Some of these results are doubtful; see the notes after them."], "energies_eV": {"heaped less flat, for the whole cluster (positive if flat is lower)": {"r²SCAN+rVV10": -1.66, "PBEsol": -1.35, "rev-vdW-DF2": -1.69, "HSE06+D3(BJ)": -1.31}, "binding per atom, against lone adatoms": {"r²SCAN+rVV10": 0.02, "PBEsol": 0.2, "rev-vdW-DF2": 0.09, "HSE06+D3(BJ)": -0.3}, "binding of the last atom, against a lone adatom": {"r²SCAN+rVV10": 0.44, "PBEsol": 0.54, "rev-vdW-DF2": 0.61}, "energy per atom over the bulk metal": {"r²SCAN+rVV10": 2.11, "PBEsol": 2.01, "rev-vdW-DF2": 1.99}, "binding per atom, against free atoms": {"r²SCAN+rVV10": 5.47, "PBEsol": 6.36, "rev-vdW-DF2": 5.72, "HSE06+D3(BJ)": 5.21}, "binding against two clusters, of 2 and 2 atoms": {"r²SCAN+rVV10": 1.73, "PBEsol": 1.56, "rev-vdW-DF2": 1.62, "HSE06+D3(BJ)": 1.26}}, "agreement_on_the_sign": {"heaped less flat, for the whole cluster (positive if flat is lower)": "all 4 methods agree", "binding per atom, against lone adatoms": "the methods disagree"}, "structures_in_r²SCAN+rVV10": {"surface_cell_ang": [[12.69, 0.0], [-6.35, 10.99]], "flat": {"shape": "planar", "raised_atoms": 0, "distances_between_neighbours_ang": [2.48, 2.48, 2.52, 2.78, 2.79], "each_atom's_nearest_in_the_slab_ang": ["S 2.26, S 2.38", "S 2.36, S 2.36, Mo 2.48", "S 2.18, S 2.18, S 2.37", "S 2.26, S 2.38"], "heights_over_the_clean_slab's_highest_atom_but_H_ang": [1.08, 0.78, 1.1, 1.08], "largest_move_of_a_slab_atom_but_H_ang": 0.28, "bader_charge_e": 0.03, "atoms'_Hirshfeld_moments_muB": [0.3, 0.1, 0.4, 0.3], "moment_of_the_cell_muB": 2.0, "highest_filled_and_lowest_empty_level_on_the_mesh_from_the_vacuum_eV": [-5.06, -4.86], "binding_within_the_cluster_lifted_off_and_frozen_eV": 11.43, "binding_of_that_frozen_cluster_to_the_slab_eV": 8.78, "distance_to_its_periodic_image_ang": 9.0, "atoms_from_its_middle_ang": ["Ir 1.26 -0.09 0.07", "Ir 0.00 -2.20 -0.23", "Ir 0.00 2.39 0.09", "Ir -1.26 -0.09 0.07"], "nearest_slab_atoms_ang": ["S -1.79 1.82 -1.00", "S 1.79 1.82 -1.01", "S -1.64 -3.71 -1.01", "S 1.64 -3.71 -1.01", "S 0.00 4.51 -0.97", "S 3.20 -0.97 -1.01", "S -3.20 -0.97 -1.00", "Mo 0.00 -2.86 -2.62", "Mo 1.66 -0.01 -2.59", "Mo -1.66 -0.01 -2.59", "Mo 0.00 2.68 -2.62"]}, "heaped": {"shape": "three-dimensional", "raised_atoms": 1, "distances_between_neighbours_ang": [2.42, 2.42, 2.42, 2.58, 2.58, 2.58], "each_atom's_nearest_in_the_slab_ang": ["S 2.27, S 2.27", "S 2.27, S 2.27", "S 4.34", "S 2.27, S 2.27"], "heights_over_the_clean_slab's_highest_atom_but_H_ang": [1.09, 1.09, 3.0, 1.09], "largest_move_of_a_slab_atom_but_H_ang": 0.07, "bader_charge_e": 0.23, "atoms'_Hirshfeld_moments_muB": [0.0, 0.0, 0.0, 0.0], "moment_of_the_cell_muB": 0.0, "highest_filled_and_lowest_empty_level_on_the_mesh_from_the_vacuum_eV": [-5.09, -4.48], "binding_within_the_cluster_lifted_off_and_frozen_eV": 11.73, "binding_of_that_frozen_cluster_to_the_slab_eV": 10.14, "distance_to_its_periodic_image_ang": 10.1, "atoms_from_its_middle_ang": ["Ir -1.29 0.74 -0.48", "Ir 1.29 0.74 -0.48", "Ir 0.00 0.00 1.43", "Ir 0.00 -1.49 -0.48"], "nearest_slab_atoms_ang": ["S 3.13 0.01 -1.58", "S 1.56 -2.71 -1.58", "S 1.57 2.70 -1.58", "S -3.13 0.01 -1.58", "S -1.56 -2.71 -1.58", "S -1.57 2.70 -1.58", "Mo 1.53 0.88 -3.24", "Mo 0.00 -1.77 -3.24", "Mo -1.53 0.88 -3.24"]}}, "states_in_HSE06+D3(BJ)": {"flat": {"moment_of_the_cell_muB": 2.0, "highest_filled_and_lowest_empty_level_on_the_mesh_from_the_vacuum_eV": [-5.18, -4.58]}, "heaped": {"moment_of_the_cell_muB": 0.0, "highest_filled_and_lowest_empty_level_on_the_mesh_from_the_vacuum_eV": [-5.32, -4.21]}, "clean slab": {"band_edges_from_the_vacuum_on_a_3x3_mesh_through_Gamma_eV": [-6.25, -4.62]}, "D3's_part_of_heaped_less_flat_which_can_jump_with_coordination_eV": 0.36}, "lone_adatom": {"binding_against_the_free_atom_eV": {"r²SCAN+rVV10": 5.45, "PBEsol": 6.16, "rev-vdW-DF2": 5.64, "HSE06+D3(BJ)": 5.51}, "in_r²SCAN+rVV10": {"each_atom's_nearest_in_the_slab_ang": ["Mo 2.51, Mo 2.60, Mo 2.60"], "heights_over_the_clean_slab's_highest_atom_but_H_ang": [0.18], "largest_move_of_a_slab_atom_but_H_ang": 0.12, "bader_charge_e": -0.3, "atoms'_Hirshfeld_moments_muB": [0.8], "moment_of_the_cell_muB": 1.0, "highest_filled_and_lowest_empty_level_on_the_mesh_from_the_vacuum_eV": [-5.54, -5.0]}}, "free_atom's_unpaired_electrons": {"r²SCAN+rVV10": 3.0, "PBEsol": 3.0, "rev-vdW-DF2": 3.0, "HSE06+D3(BJ)": 3.0}, "bulk_metal_cohesive_energy_eV": {"r²SCAN+rVV10": 7.58, "PBEsol": 8.38, "rev-vdW-DF2": 7.71}, "clean_slab_in_r²SCAN+rVV10": {"band_edges_from_the_vacuum_on_a_3x3_mesh_through_Gamma_eV": [-6.02, -4.85]}, "other_runs": "Those of the lone adatom, the clean slab and the other references are in this pair's record of two atoms, and each smaller cluster's in its own.", "notes_on_the_results": {"doubts": ["The program questioned the state or energy of the flat cluster in HSE06+D3(BJ) (unconfirmed_state)."]}, "run_times": ["relaxations with a learned potential, and not DFT, 5 runs (51 atoms): 1 to 17 s each on one shared H100.", "search for a cluster's structures on the learned potential PET-MAD-S v1.6.0 (51 atoms): 152 s on 8 vCPUs (Intel Xeon).", "search for a cluster's structures on the learned potential PET-OMat-S v1.0.0 (51 atoms): 153 s on 8 vCPUs (Intel Xeon).", "r²SCAN+rVV10 points of a first look at a cluster, in the DFT code, 14 runs (51 atoms): 89 to 391 s each on 8 vCPUs (AMD EPYC, Intel Xeon).", "r²SCAN+rVV10 points of a first look at a cluster (first steps chosen on PET-MAD-S v1.6.0, corrected to them), in the DFT code, 5 runs (51 atoms): 107 to 337 s each on 8 vCPUs (AMD EPYC, Intel Xeon).", "r²SCAN+rVV10 points of a first look at a cluster (first steps chosen on PET-OMat-S v1.0.0, corrected to them), in the DFT code, 5 runs (51 atoms): 111 to 228 s each on 8 vCPUs (AMD EPYC, Intel Xeon).", "r²SCAN+rVV10 points that relax a cluster, in the DFT code (51 atoms): 114 s on 8 vCPUs (AMD EPYC).", "r²SCAN+rVV10 points that relax a cluster (first steps chosen on PET-MAD-S v1.6.0, corrected to them), in the DFT code, 3 runs (51 atoms): 57 to 351 s each on 8 vCPUs (Intel Xeon).", "r²SCAN+rVV10 points that relax a cluster (first steps chosen on PET-OMat-S v1.0.0, corrected to them), in the DFT code, 3 runs (51 atoms): 122 to 495 s each on 8 vCPUs (AMD EPYC, Intel Xeon).", "r²SCAN+rVV10 points that relax a cluster, with the search for lower states, in the DFT code (51 atoms): 494 s on 16 vCPUs (Intel Xeon).", "r²SCAN+rVV10 points that relax a cluster, with the search for lower states (first steps chosen on PET-MAD-S v1.6.0, corrected to them), in the DFT code (51 atoms): 549 s on 16 vCPUs (Intel Xeon).", "PBEsol points that relax a cluster, with the search for lower states, in the DFT code (51 atoms): 253 s on 16 vCPUs (Intel Xeon).", "rev-vdW-DF2 points that relax a cluster, with the search for lower states, in the DFT code (51 atoms): 346 s on 16 vCPUs (AMD EPYC).", "HSE06+D3(BJ) single point of a cluster on its slab, with the search for lower states, in the DFT code, 2 runs (51 atoms): 66 to 69 s each on one H200.", "r²SCAN+rVV10 single points of a cluster lifted off its slab, with the search for lower states, in the DFT code, 2 runs (4 atoms): 197 to 422 s each on 8 vCPUs (AMD EPYC).", "PBEsol points that relax a cluster, with the search for lower states (first steps chosen on PET-MAD-S v1.6.0, corrected to them), in the DFT code (51 atoms): 70 s on 16 vCPUs (AMD EPYC).", "rev-vdW-DF2 points that relax a cluster, with the search for lower states (first steps chosen on PET-MAD-S v1.6.0, corrected to them), in the DFT code (51 atoms): 263 s on 16 vCPUs (Intel Xeon)."]}